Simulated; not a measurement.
{"material": "C2/m NbTe₂(20-1) on Cmc2₁ Ge₂ON₂(110)", "family": "metals on semiconductors and insulators", "design": {"substrate": "Ge2ON2", "film": "NbTe2", "fit": 1}, "method": "One abrupt interface between two stoichiometric slabs in vacuum, at 0 K, with the film strained to the substrate. Indices are on the axes of each space group's standard setting. Each crystal was relaxed beforehand in r²SCAN+rVV10 in VASP. The learned potential PET-MAD ranked its faces and endings, and with D3 chose the arrangement, and but for magnetic metals and some other magnets set the film's thinning and inner displacements and each slab's far face, which DFT holds as they are. r²SCAN+rVV10 in our DFT code (PAW, 480 eV, dipole correction) relaxed up to 6 Å on each side of the interface, and the same atoms of each slab alone, for up to three pairs of endings. The values are those of the pair with the highest work of separation less the cost of its two cuts, which is the potential's less what the bare slabs gain in DFT. Band edges are those of the unstrained bulk crystals in HSE06, plus any spin–orbit shift from r²SCAN in VASP, lined up by the atoms' potentials in each slab's middle, and followed to the interface along any field there.", "check_against_measurements": {"summary": "The barriers were compared with published measurements on 249 pairs, whatever face was measured and with a pair's two barriers related by its measured gap, and were 0.45 eV off for electrons and 0.53 for holes (root mean square), with the largest misses on wide gaps. Their differences between two substrates under one metal beat predicting none, though for electrons only narrowly without the gaps of over 5 eV, but those between two metals on one substrate didn't: they were 0.44 eV off against 0.38, though 70% of those measured at 0.2 eV or more had the right sign. The works were compared with those of 62 pairs, mostly from liquid drops on ceramics or glass and then raised by 28% (the median by which the solid metals' calculated surface energies exceed their liquids' measured surface tensions), and were 0.76 J/m² too high on average, most of all on nitrides, SiC and diamond, and their differences were worse than predicting none (1.04 against 0.54 J/m²). The dipole is unchecked. Where two metals' barriers were calculated to differ by 0.65 eV or more, the measured difference was typically a third of that, so a ranking of metals is the calculation's, and may not hold in real contacts. The 25 electron barriers that were calculated at 0.6 eV or less, with 1.5 eV or more for holes, were 0.5 eV too low on average. About a fifth of the library was added after this comparison: most of its magnets, ordered alloys and semimetals, every crystal of over 24 atoms, and those with Pr, Nd or a noble gas. Eleven electron barriers with those metals, seven of them Cr's, were then 0.77 eV off, or 0.43 without Cr on BN, which was 2.2 eV too low. Three more were stopped unfinished.", "properties": {"electron barrier": {"bar": "missed, with an error in a change of substrate of 0.63 eV, against a bar of 0.40 and 1.31 for predicting no change", "least_change_taken_as_resolved": "0.65 eV"}, "hole barrier": {"bar": "missed, with an error in a change of substrate of 0.80 eV, against a bar of 0.40 and 1.71 for predicting no change", "least_change_taken_as_resolved": "0.8 eV"}}, "failed": {"a barrier's change between two metals on one substrate": "an error of 0.44 eV, against a bar of 0.40 and 0.38 for predicting no change", "work of separation": "an error in a change of 1.04 J/m², against a bar of 0.45 and 0.54 for predicting no change"}}, "known_limit": "Against measurements of liquid metals on crystals with a gap, this method's works of separation did worse than predicting no change. They are those of ideal, clean faces, and can be many times the measured ones, above all on diamond, SiC and nitrides.", "warnings": ["Nothing tests how far the two crystals would react in time, or whether this interface could be grown. Other faces, endings or oxygen contents can give very different values."], "substrate": {"formula": "Ge2ON2", "space_group": "Cmc2_1", "lattice_lengths_A": [9.301, 5.747, 5.109], "face": "(110)", "cells_in_the_ending": 1, "outer_planes_before_relaxing": "GeN, O at 0.4 Å, GeN at 1.4 Å, GeN at 1.9 Å", "on_the_relaxed_bare_face": "each element's outermost atom lies at a depth of 0.0 Å for N, 0.4 Å for Ge and 0.4 Å for O", "hse06_gap_eV": 4.46, "r2scan_rvv10_gap_without_spin_orbit_coupling_eV": 3.38, "spin_orbit_coupling_included": true, "bare_ionisation_energy_eV": 7.93, "bare_electron_affinity_eV": 3.47}, "film": {"formula": "NbTe2", "space_group": "C2/m", "lattice_lengths_A": [14.805, 3.678, 9.427], "face": "(20-1)", "cells_in_the_ending": 1, "outer_planes_before_relaxing": "Te₂, Te at 0.6 Å, Nb₃ at 2.0 Å", "on_the_relaxed_bare_face": "each element's outermost atom lies at a depth of 0.0 Å for Te and 1.9 Å for Nb", "note": "The lattice lengths are the unstrained crystal's, and the bare levels the strained film's.", "bare_work_function_eV": 4.96}, "fit": "3 cells of NbTe₂(20-1) on 4 of Ge₂ON₂(110), with [010] along [1-10], in 111.7 Å² and 214 atoms; the film is strained by +5.0% and −0.9% in the plane and −1.0% along its normal", "values": {"electron_barrier_eV": 2.4, "hole_barrier_eV": 2.06, "work_of_separation_J_per_m2": 0.49, "shortest_distance_across_A": 2.11, "interface_dipole_eV": -0.91}, "standard_errors": {}, "definitions": {"electron_barrier_eV": "The substrate's conduction edge less the Fermi level.", "hole_barrier_eV": "The Fermi level less the substrate's valence edge.", "work_of_separation_J_per_m2": "The energy to part the interface into two relaxed slabs, with the film still strained.", "shortest_distance_across_A": "The shortest distance between an atom of the substrate and one of the film.", "interface_dipole_eV": "How far joining raises the film's levels against the substrate's, from where a common vacuum level puts them."}, "search": ["the learned potential PET-MAD, with D3's dispersion, relaxed 32 placings, and has a work of separation of 0.45 J/m² for this one", "Ge₂ON₂ ends, before relaxing and in one cell of its face, in GeN, O at 0.4 Å, GeN at 1.4 Å, GeN at 1.9 Å", "NbTe₂ ends, before relaxing and in one cell of its face, in Te₂, Te at 0.6 Å, Nb₃ at 2.0 Å"], "other_endings": [], "bonding": "shortest distance across 2.11 Å (Te–N, the film's atom first); contacts within 1.17 times their covalent radii and 0.7 Å of both atoms' shortest: Te–N 0.9 per nm² at 2.11 Å, Te–Ge 3.6 per nm² at 2.70–2.79 Å", "structure": {"cell_A": [[0.0, 10.934, 0.0], [-10.218, -5.467, 0.0], [0.0, 0.0, 44.8]], "symbols": "N Ge O N Ge Ge N O Ge N N Ge O N Ge Ge N O Ge N N Ge O N Ge Ge N O Ge N N Ge O N Ge Ge N O Ge N N Ge O N Ge Ge N O Ge N N Ge O N Ge Ge N O Ge N N Ge O N Ge Ge N O Ge N N Ge O N Ge Ge N O Ge N N Ge O N Ge Ge N O Ge N N Ge O N Ge Ge N O Ge N N Ge O N Ge Ge N O Ge N N Ge O N Ge Ge N O Ge N N Ge O N Ge Ge N O Ge N N Ge O N Ge Ge N O Ge N N Ge O N Ge Ge N O Ge N N Ge O N Ge Ge N O Ge N Te Te Te Nb Nb Nb Te Te Te Te Te Te Nb Nb Nb Te Te Te Te Te Te Nb Nb Nb Te Te Te Te Te Te Nb Nb Nb Te Te Te Te Te Te Nb Nb Nb Te Te Te Te Te Te Nb Nb Nb Te Te Te", "substrate_atoms": 160, "positions_from_the_learned_potential_A": [[-4.37, 2.43, 7.13], [-2.75, 2.77, 7.55], [-2.03, 4.34, 7.56], [-1.76, 1.56, 8.4], [-5.06, 1.74, 8.63], [-2.54, 5.45, 8.88], [-4.33, 0.11, 9.13], [-4.73, 2.78, 10.05], [-5.09, 4.46, 10.38], [-1.78, 4.81, 10.4], [-4.33, 4.81, 12.01], [-2.54, 5.13, 12.04], [-2.09, 1.32, 12.45], [-1.78, 4.02, 13.28], [-5.09, 4.19, 13.56], [-2.54, 2.42, 13.74], [-4.33, 2.59, 14.02], [-4.65, 5.3, 14.86], [-5.09, 1.48, 15.26], [-1.78, 1.81, 15.29], [-4.33, 1.79, 16.9], [-2.54, 2.11, 16.93], [-2.09, 3.77, 17.33], [-1.78, 1.0, 18.17], [-5.09, 1.17, 18.45], [-2.54, 4.87, 18.63], [-4.33, 5.04, 18.91], [-4.65, 2.27, 19.75], [-5.09, 3.93, 20.15], [-1.78, 4.24, 20.19], [-4.33, 4.18, 21.82], [-2.55, 4.55, 21.83], [-2.19, 0.78, 22.37], [-1.78, 3.47, 23.12], [-5.07, 3.7, 23.44], [-2.53, 1.88, 23.71], [-4.29, 2.14, 24.12], [-4.58, 4.86, 24.7], [-5.3, 0.89, 25.04], [-1.62, 1.24, 25.21], [-4.37, 7.9, 7.13], [-2.75, 8.23, 7.55], [-2.03, 9.81, 7.56], [-1.76, 7.02, 8.4], [-5.06, 7.2, 8.63], [-2.54, -0.02, 8.88], [-4.33, 5.57, 9.13], [-4.73, 8.25, 10.05], [-5.09, -1.0, 10.38], [-1.78, -0.66, 10.4], [-4.33, -0.66, 12.01], [-2.54, -0.33, 12.04], [-2.09, 6.79, 12.45], [-1.78, 9.49, 13.28], [-5.09, -1.27, 13.56], [-2.54, 7.89, 13.74], [-4.33, 8.06, 14.02], [-4.65, -0.17, 14.86], [-5.09, 6.95, 15.26], [-1.78, 7.27, 15.29], [-4.33, 7.26, 16.9], [-2.54, 7.58, 16.93], [-2.09, 9.23, 17.33], [-1.78, 6.47, 18.17], [-5.09, 6.64, 18.45], [-2.54, -0.6, 18.63], [-4.33, -0.43, 18.91], [-4.65, 7.74, 19.75], [-5.09, -1.54, 20.15], [-1.77, 9.78, 20.2], [-4.34, -1.2, 21.77], [-2.56, -0.85, 21.83], [-2.22, 6.24, 22.17], [-1.78, 8.93, 23.0], [-5.09, -1.8, 23.32], [-2.56, 7.33, 23.53], [-4.34, 7.56, 23.85], [-4.57, -0.65, 24.56], [-5.26, 6.48, 25.02], [-1.74, 6.81, 25.03], [-9.48, -3.04, 7.13], [-7.86, -2.7, 7.55], [-7.14, -1.13, 7.56], [-6.87, 7.02, 8.4], [-10.17, -3.73, 8.63], [-7.64, -0.02, 8.88], [-9.44, 5.57, 9.13], [-9.84, -2.69, 10.05], [-10.2, -1.0, 10.38], [-6.89, -0.66, 10.4], [-9.44, -0.66, 12.01], [-7.65, -0.33, 12.04], [-7.2, 6.79, 12.45], [-6.89, -1.44, 13.28], [-10.2, -1.27, 13.56], [-7.65, -3.04, 13.74], [-9.44, -2.88, 14.02], [-9.76, -0.17, 14.86], [-10.2, -3.98, 15.26], [-6.89, -3.66, 15.29], [-9.44, -3.68, 16.9], [-7.65, -3.36, 16.93], [-7.2, -1.7, 17.33], [-6.89, 6.47, 18.17], [-10.2, -4.3, 18.45], [-7.65, -0.6, 18.63], [-9.44, -0.43, 18.91], [-9.76, -3.19, 19.75], [-10.2, -1.54, 20.15], [-6.89, -1.24, 20.16], [-9.43, -1.23, 21.78], [-7.64, -0.86, 21.79], [-7.29, 6.33, 22.04], [-6.89, -1.95, 23.06], [-10.19, -1.86, 23.31], [-7.59, -3.6, 23.48], [-9.41, -3.45, 23.77], [-9.76, -0.7, 24.59], [-10.08, -4.63, 24.97], [-7.01, 6.61, 24.99], [-9.48, 2.43, 7.13], [-7.86, 2.77, 7.55], [-7.14, 4.34, 7.56], [-6.87, 1.56, 8.4], [-10.17, 1.74, 8.63], [-7.64, 5.45, 8.88], [-9.44, 0.11, 9.13], [-9.84, 2.78, 10.05], [-10.2, 4.46, 10.38], [-6.89, 4.81, 10.4], [-9.44, 4.81, 12.01], [-7.65, 5.13, 12.04], [-7.2, 1.32, 12.45], [-6.89, 4.02, 13.28], [-10.2, 4.19, 13.56], [-7.65, 2.42, 13.74], [-9.44, 2.59, 14.02], [-9.76, 5.3, 14.86], [-10.2, 1.48, 15.26], [-6.89, 1.81, 15.29], [-9.44, 1.79, 16.9], [-7.65, 2.11, 16.93], [-7.2, 3.77, 17.33], [-6.89, 1.0, 18.17], [-10.2, 1.17, 18.45], [-7.65, 4.87, 18.63], [-9.44, 5.04, 18.91], [-9.76, 2.27, 19.75], [-10.2, 3.93, 20.15], [-6.88, 4.24, 20.17], [-9.42, 4.3, 21.75], [-7.61, 4.62, 21.8], [-7.22, 0.82, 22.07], [-6.85, 3.53, 23.06], [-10.21, 3.6, 23.21], [-7.59, 1.88, 23.44], [-9.41, 2.01, 23.55], [-9.76, 4.63, 24.57], [-0.05, 6.44, 24.74], [-7.03, 1.21, 25.01], [-9.59, 3.64, 37.67], [-6.37, 1.82, 37.65], [-2.85, 3.64, 37.15], [-0.16, 7.29, 35.77], [-7.43, 3.64, 35.75], [-4.51, 1.81, 35.71], [-1.81, 1.81, 34.35], [-8.48, 1.81, 33.87], [-5.28, 3.63, 33.82], [-2.87, 3.6, 31.17], [-9.9, 3.63, 30.89], [-6.46, 1.81, 30.58], [-3.74, 1.84, 29.23], [-0.86, 0.18, 29.13], [-8.07, 3.4, 28.95], [-5.41, 3.57, 27.71], [-1.9, 1.88, 27.3], [-8.89, 1.66, 27.04], [-9.59, -3.65, 37.67], [-6.37, 5.46, 37.65], [-2.85, 7.28, 37.15], [-0.16, -0.0, 35.77], [-7.43, -3.65, 35.75], [-4.51, 5.46, 35.71], [-1.81, 5.46, 34.35], [-8.48, 5.46, 33.87], [-5.28, 7.28, 33.82], [-2.98, 7.29, 30.91], [-9.87, -3.65, 31.08], [-6.51, 5.4, 30.44], [-3.76, 5.23, 29.21], [-0.71, 3.57, 29.18], [-7.99, -3.44, 29.17], [-5.24, 7.26, 27.74], [-1.91, 5.37, 27.32], [-8.8, 5.64, 27.32], [-9.59, -0.0, 37.67], [-6.37, -1.83, 37.65], [-2.85, -0.01, 37.15], [-0.16, 3.64, 35.77], [-7.43, -0.01, 35.75], [-4.51, -1.83, 35.71], [-1.81, 9.1, 34.35], [-8.48, -1.83, 33.87], [-5.28, -0.01, 33.82], [-2.87, 0.03, 31.13], [-9.92, -0.03, 31.03], [-6.28, -1.73, 30.49], [-3.64, -1.62, 29.12], [-0.73, 7.16, 29.12], [-8.07, 0.04, 29.05], [-5.37, 0.08, 27.69], [-1.77, 9.13, 27.25], [-8.79, -1.83, 27.18]], "relaxed_positions_A": [[-4.37, 2.43, 7.13], [-2.75, 2.77, 7.55], [-2.03, 4.34, 7.56], [-1.76, 1.56, 8.4], [-5.06, 1.74, 8.63], [-2.54, 5.45, 8.88], [-4.33, 0.11, 9.13], [-4.73, 2.78, 10.05], [-5.09, 4.46, 10.38], [-1.78, 4.81, 10.4], [-4.33, 4.81, 12.01], [-2.54, 5.13, 12.04], [-2.09, 1.32, 12.45], [-1.78, 4.02, 13.28], [-5.09, 4.19, 13.56], [-2.54, 2.42, 13.74], [-4.33, 2.59, 14.02], [-4.65, 5.3, 14.86], [-5.09, 1.48, 15.26], [-1.78, 1.81, 15.29], [-4.33, 1.79, 16.9], [-2.54, 2.11, 16.93], [-2.09, 3.77, 17.33], [-1.78, 1.0, 18.17], [-5.09, 1.17, 18.45], [-2.54, 4.87, 18.63], [-4.33, 5.04, 18.91], [-4.65, 2.27, 19.75], [-5.09, 3.93, 20.15], [-1.78, 4.24, 20.19], [-4.33, 4.15, 21.83], [-2.55, 4.54, 21.83], [-2.14, 0.74, 22.44], [-1.78, 3.46, 23.12], [-5.08, 3.67, 23.44], [-2.54, 1.88, 23.72], [-4.3, 2.11, 24.13], [-4.57, 4.84, 24.69], [-5.31, 0.84, 25.04], [-1.6, 1.29, 25.23], [-4.37, 7.9, 7.13], [-2.75, 8.23, 7.55], [-2.03, 9.81, 7.56], [-1.76, 7.02, 8.4], [-5.06, 7.2, 8.63], [-2.54, -0.02, 8.88], [-4.33, 5.57, 9.13], [-4.73, 8.25, 10.05], [-5.09, -1.0, 10.38], [-1.78, -0.66, 10.4], [-4.33, -0.66, 12.01], [-2.54, -0.33, 12.04], [-2.09, 6.79, 12.45], [-1.78, 9.49, 13.28], [-5.09, -1.27, 13.56], [-2.54, 7.89, 13.74], [-4.33, 8.06, 14.02], [-4.65, -0.17, 14.86], [-5.09, 6.95, 15.26], [-1.78, 7.27, 15.29], [-4.33, 7.26, 16.9], [-2.54, 7.58, 16.93], [-2.09, 9.23, 17.33], [-1.78, 6.47, 18.17], [-5.09, 6.64, 18.45], [-2.54, -0.6, 18.63], [-4.33, -0.43, 18.91], [-4.65, 7.74, 19.75], [-5.09, -1.54, 20.15], [-1.77, 9.79, 20.2], [-4.34, -1.21, 21.78], [-2.55, -0.88, 21.84], [-2.22, 6.22, 22.18], [-1.79, 8.89, 23.01], [-5.09, -1.82, 23.33], [-2.56, 7.3, 23.56], [-4.34, 7.54, 23.86], [-4.54, -0.68, 24.57], [-5.28, 6.44, 24.98], [-1.74, 6.74, 25.06], [-9.48, -3.04, 7.13], [-7.86, -2.7, 7.55], [-7.14, -1.13, 7.56], [-6.87, 7.02, 8.4], [-10.17, -3.73, 8.63], [-7.64, -0.02, 8.88], [-9.44, 5.57, 9.13], [-9.84, -2.69, 10.05], [-10.2, -1.0, 10.38], [-6.89, -0.66, 10.4], [-9.44, -0.66, 12.01], [-7.65, -0.33, 12.04], [-7.2, 6.79, 12.45], [-6.89, -1.44, 13.28], [-10.2, -1.27, 13.56], [-7.65, -3.04, 13.74], [-9.44, -2.88, 14.02], [-9.76, -0.17, 14.86], [-10.2, -3.98, 15.26], [-6.89, -3.66, 15.29], [-9.44, -3.68, 16.9], [-7.65, -3.36, 16.93], [-7.2, -1.7, 17.33], [-6.89, 6.47, 18.17], [-10.2, -4.3, 18.45], [-7.65, -0.6, 18.63], [-9.44, -0.43, 18.91], [-9.76, -3.19, 19.75], [-10.2, -1.54, 20.15], [-6.89, -1.24, 20.17], [-9.43, -1.22, 21.79], [-7.64, -0.87, 21.8], [-7.28, 6.3, 22.03], [-6.88, -1.96, 23.06], [-10.19, -1.87, 23.31], [-7.59, -3.62, 23.46], [-9.42, -3.47, 23.72], [-9.72, -0.74, 24.6], [-10.07, -4.65, 24.92], [-7.04, 6.57, 24.97], [-9.48, 2.43, 7.13], [-7.86, 2.77, 7.55], [-7.14, 4.34, 7.56], [-6.87, 1.56, 8.4], [-10.17, 1.74, 8.63], [-7.64, 5.45, 8.88], [-9.44, 0.11, 9.13], [-9.84, 2.78, 10.05], [-10.2, 4.46, 10.38], [-6.89, 4.81, 10.4], [-9.44, 4.81, 12.01], [-7.65, 5.13, 12.04], [-7.2, 1.32, 12.45], [-6.89, 4.02, 13.28], [-10.2, 4.19, 13.56], [-7.65, 2.42, 13.74], [-9.44, 2.59, 14.02], [-9.76, 5.3, 14.86], [-10.2, 1.48, 15.26], [-6.89, 1.81, 15.29], [-9.44, 1.79, 16.9], [-7.65, 2.11, 16.93], [-7.2, 3.77, 17.33], [-6.89, 1.0, 18.17], [-10.2, 1.17, 18.45], [-7.65, 4.87, 18.63], [-9.44, 5.04, 18.91], [-9.76, 2.27, 19.75], [-10.2, 3.93, 20.15], [-6.88, 4.23, 20.17], [-9.42, 4.27, 21.75], [-7.62, 4.6, 21.8], [-7.21, 0.81, 22.08], [-6.86, 3.51, 23.09], [-10.22, 3.56, 23.2], [-7.59, 1.85, 23.47], [-9.42, 1.98, 23.58], [-9.79, 4.6, 24.56], [-0.03, 6.4, 24.78], [-7.04, 1.15, 25.02], [-9.71, 3.53, 37.69], [-6.49, 1.7, 37.67], [-2.97, 3.52, 37.17], [-0.28, 7.17, 35.79], [-7.55, 3.52, 35.77], [-4.62, 1.7, 35.73], [-1.93, 1.7, 34.37], [-8.59, 1.7, 33.89], [-5.4, 3.52, 33.84], [-2.9, 3.53, 31.15], [-9.98, 3.52, 30.86], [-6.45, 1.74, 30.55], [-3.77, 1.79, 29.2], [-0.82, 0.2, 29.17], [-8.07, 3.52, 28.97], [-5.42, 3.55, 27.73], [-1.92, 1.76, 27.26], [-8.94, 1.6, 27.15], [-9.71, -3.76, 37.69], [-6.49, 5.35, 37.67], [-2.97, 7.17, 37.17], [-0.28, -0.11, 35.79], [-7.55, -3.76, 35.77], [-4.62, 5.34, 35.73], [-1.93, 5.35, 34.37], [-8.59, 5.34, 33.89], [-5.4, 7.16, 33.84], [-2.9, 7.17, 31.06], [-9.88, -3.73, 31.14], [-6.45, 5.33, 30.54], [-3.71, 5.29, 29.21], [-0.76, 3.43, 29.19], [-8.02, -3.67, 29.18], [-5.3, 7.13, 27.69], [-1.92, 5.25, 27.22], [-8.91, 5.55, 27.25], [-9.71, -0.12, 37.69], [-6.49, -1.94, 37.67], [-2.97, -0.12, 37.17], [-0.28, 3.53, 35.79], [-7.55, -0.12, 35.77], [-4.62, -1.95, 35.73], [-1.93, 8.99, 34.37], [-8.59, -1.94, 33.89], [-5.4, -0.13, 33.84], [-2.92, -0.09, 31.07], [-9.88, -0.16, 31.06], [-6.34, -1.9, 30.56], [-3.66, -1.92, 29.15], [-0.81, 6.9, 29.14], [-8.06, -0.16, 29.05], [-5.36, -0.04, 27.69], [-1.77, 9.01, 27.31], [-8.82, -1.97, 27.19]], "largest_force_eV_per_A": 0.034}, "run_times": ["structure search with the learned potential PET-MAD and D3 (214 atoms): 787 s on 16 vCPUs (AMD EPYC).", "r²SCAN+rVV10 potentials and edges of a bulk crystal in our DFT code (10 atoms): 5 s on 16 vCPUs (AMD EPYC).", "HSE06 band edges of a bulk crystal in our DFT code (10 atoms): 33 s on 16 vCPUs (AMD EPYC).", "r²SCAN+rVV10 relaxation of a slab in our DFT code, 3 runs (54 to 214 atoms): 112 to 1,896 s each on 16 vCPUs (Intel Xeon).", "r²SCAN+rVV10 single point of a slab in our DFT code (214 atoms): 411 s on 60 vCPUs (Intel Xeon).", "r²SCAN+rVV10 single point of a slab in our DFT code, 2 runs (54 to 160 atoms): 117 to 337 s each on 16 vCPUs (Intel Xeon)."]}